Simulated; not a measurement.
{"material": "amorphous Si₁₇As₁₁Se₇₂", "family": "chalcogenide glasses", "design": {"Ge": 0, "As": 11, "Sb": 0, "Si": 17, "Ga": 0, "chalcogens": {"Se": 100}}, "nominal_atomic_percent": {"Si": 17, "As": 11, "Se": 72.0}, "method": "One small cell of this glass, which a learned potential quenched from the melt. r²SCAN-D3 in the DFT code relaxed the atoms without spin, in a cell whose volume the potential had set, and HSE06 was run on the result. A gap lies between a cell's highest filled and lowest empty levels at Γ. The gap without tail states leaves about four orbitals per hundred atoms out of each band. The formation energy is from the elements' crystals, with no correction. The quench is many orders of magnitude faster than any real melt's, and the glass has no hydrogen or pores, so a deposited film may be denser or lighter. This composition may crystallise or unmix when it is really melted. In tests r²SCAN-D3 lowered the potential's resting cells by 20 to 75 meV/atom, so the potential's structures are approximate.", "check_against_measurements": "None of these values has been checked against measurements.", "atoms_in_the_cell": {"As": 10, "Se": 58, "Si": 13}, "shows_crystalline_order": false, "formation_energy_ev_per_atom": -0.195, "r2scan_gap_ev": 0.847, "r2scan_gap_without_tail_states_ev": 1.743, "hse06_gap_ev": 1.31, "hse06_gap_without_tail_states_ev": 2.309, "relaxation": {"converged": true, "steps": 47, "energy_change_ev": -2.014, "largest_force_left_ev_per_angstrom": 0.047}, "structure_from_the_learned_potential": {"cubic_cell_side_angstrom": 13.758, "positions_angstrom": {"As": [[2.546, 7.35, 0.231], [0.68, 12.622, 0.948], [12.861, 1.713, 13.062], [2.279, 0.683, 8.507], [6.119, 1.016, 8.597], [2.342, 6.477, 8.088], [10.152, 6.257, 7.252], [13.018, 3.379, 5.379], [6.343, 12.582, 3.136], [11.955, 11.544, 7.043]], "Se": [[5.331, 10.293, 8.07], [8.653, 12.616, 2.458], [13.594, 6.68, 9.22], [13.306, 9.424, 1.021], [4.962, 1.617, 1.237], [12.058, 3.117, 7.58], [9.772, 10.719, 6.362], [9.745, 7.079, 5.011], [6.735, 5.439, 10.39], [1.662, 3.05, 1.659], [11.371, 8.741, 2.17], [6.734, 5.258, 2.363], [12.085, 9.733, 8.688], [7.454, 13.325, 7.191], [2.161, 0.018, 13.097], [2.68, 3.249, 3.787], [5.338, 11.307, 1.332], [1.018, 10.413, 4.915], [0.693, 6.259, 12.875], [0.475, 1.353, 9.953], [11.211, 13.382, 8.462], [10.932, 8.148, 11.886], [8.337, 13.426, 0.283], [8.492, 4.509, 7.172], [10.961, 3.535, 4.103], [11.593, 6.407, 1.918], [4.151, 5.565, 13.593], [10.88, 1.189, 11.695], [12.551, 0.36, 1.276], [1.757, 6.574, 2.381], [3.849, 12.72, 5.972], [6.729, 10.754, 4.65], [2.402, 12.206, 9.452], [8.688, 10.874, 9.974], [8.699, 7.714, 8.502], [3.23, 7.695, 3.806], [6.057, 6.675, 0.613], [4.879, 2.494, 3.47], [11.363, 11.575, 12.435], [4.745, 6.156, 7.174], [1.808, 9.571, 6.978], [2.738, 9.953, 3.377], [5.001, 3.837, 10.344], [11.755, 3.746, 0.08], [5.873, 12.28, 11.555], [8.185, 1.842, 9.693], [8.673, 4.195, 1.561], [5.492, 2.55, 6.826], [5.095, 0.591, 12.176], [10.271, 4.74, 10.5], [2.181, 4.025, 8.14], [2.113, 13.3, 2.828], [0.714, 9.704, 11.399], [3.186, 7.179, 10.254], [13.319, 5.802, 5.333], [8.028, 9.7, 13.371], [0.766, 0.326, 6.62], [8.05, 3.319, 13.211]], "Si": [[6.934, 11.716, 13.518], [11.383, 5.777, 4.116], [12.947, 1.067, 8.088], [9.717, 10.1, 11.874], [2.734, 1.066, 1.26], [5.888, 11.83, 6.476], [3.301, 11.219, 7.609], [9.839, 9.681, 8.383], [10.161, 3.267, 12.278], [1.023, 7.446, 10.95], [4.464, 4.132, 8.124], [8.333, 4.099, 9.412], [12.526, 9.609, 12.614]]}}, "structure_relaxed_by_dft": {"cubic_cell_side_angstrom": 13.758, "positions_angstrom": {"As": [[3.04, 6.971, 0.479], [0.185, 12.547, 1.348], [12.79, 1.879, 13.551], [2.281, 0.763, 8.547], [6.114, 1.351, 8.513], [2.302, 6.806, 8.19], [10.095, 6.655, 7.541], [12.537, 3.578, 5.262], [6.264, 12.783, 2.723], [12.175, 11.885, 7.002]], "Se": [[5.422, 10.559, 7.632], [8.5, 12.882, 1.753], [13.667, 6.771, 9.612], [12.89, 8.502, 1.229], [4.683, 0.929, 13.724], [12.37, 3.678, 7.666], [9.974, 11.026, 6.474], [9.276, 7.281, 5.354], [6.82, 5.321, 10.911], [1.925, 2.85, 1.373], [10.76, 8.635, 2.189], [6.886, 4.622, 2.872], [12.374, 10.272, 8.817], [7.527, 0.032, 7.024], [1.286, 13.317, 13.067], [3.134, 2.804, 3.394], [5.252, 11.161, 1.259], [2.836, 9.894, 4.064], [1.331, 6.002, 12.87], [0.405, 1.337, 9.964], [11.221, 0.223, 7.816], [10.956, 8.315, 11.593], [7.932, 13.187, 13.258], [8.487, 4.86, 7.567], [10.229, 3.601, 4.508], [9.977, 6.412, 2.036], [4.555, 5.113, 0.048], [11.017, 1.254, 11.991], [12.359, 0.581, 1.771], [1.846, 6.349, 2.479], [3.994, 13.224, 5.848], [7.013, 11.277, 4.431], [2.217, 12.119, 9.049], [9.054, 11.46, 10.13], [8.81, 8.29, 8.76], [3.462, 6.24, 4.19], [6.521, 5.943, 0.939], [5.359, 2.655, 2.763], [11.288, 11.381, 13.181], [4.894, 6.627, 7.343], [1.869, 10.061, 6.221], [4.535, 8.354, 4.103], [4.884, 4.108, 10.335], [11.625, 3.91, 0.459], [5.154, 11.443, 11.452], [8.153, 1.92, 9.775], [8.295, 2.641, 1.821], [5.684, 3.025, 6.849], [4.492, 13.756, 11.6], [10.305, 4.741, 10.849], [2.283, 4.345, 8.177], [2.132, 13.161, 2.685], [0.793, 9.683, 12.075], [3.289, 7.777, 10.179], [12.752, 5.956, 4.817], [7.882, 9.427, 13.074], [0.958, 0.925, 6.518], [7.933, 3.034, 13.363]], "Si": [[6.614, 11.315, 13.196], [10.561, 5.828, 4.188], [13.06, 1.519, 7.977], [9.732, 10.219, 11.941], [2.551, 0.665, 0.834], [6.035, 12.273, 6.256], [3.37, 11.466, 7.198], [10.113, 10.148, 8.561], [10.174, 3.278, 12.604], [1.235, 7.578, 11.167], [4.538, 4.583, 8.105], [8.389, 4.18, 9.731], [12.448, 9.421, 12.933]]}}, "run_times": ["a learned potential's quench at 0.5 K/ps in LAMMPS, 4 melts to a run, 4 runs (400 atoms): 5,952 to 6,077 s each on 4 vCPUs (AMD EPYC).", "a learned potential's quench of 6 small cells in LAMMPS (79 atoms): 188 s on 4 vCPUs (Intel Xeon).", "r²SCAN-D3 relaxation, 6 runs (77 to 81 atoms): 189 to 646 s each on 16 vCPUs (AMD EPYC, Intel Xeon).", "r²SCAN-D3 single point, 6 runs (77 to 81 atoms): 8 to 22 s each on 16 vCPUs (AMD EPYC, Intel Xeon).", "HSE06 single point (79 atoms): 301 s on 16 vCPUs (AMD EPYC).", "HSE06 single point, 5 runs (77 to 81 atoms): 27 to 68 s each on 16 vCPUs (AMD EPYC, Intel Xeon)."]}